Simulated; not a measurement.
{"formula": "Sr2Ni5Si4", "space_group": "C2/m", "property": "plasma frequency and Fermi velocity", "method": {"name": "r²SCAN", "program": "The DFT code and BoltzTraP2 26.3.1", "known_error": "In our tests on 28 metals, its plasma frequencies missed the measured ones by 13% in the median and were mostly too high, most of all in the magnets Fe and FeSn, at 1.7 and 2.6 times the measured."}, "notes": ["BoltzTraP2 interpolated the bands from 6860 irreducible k-points. The sums over the Fermi surface are at 300 K, without spin–orbit coupling. The plasma frequency is Drude's, unscreened. All electrons are taken to have one mean free path λ, which isn't calculated. Correlations that make electrons heavier are left out."], "structure": {"cell": {"a": 11.955, "b": 3.906, "c": 9.021, "beta": 118.57}, "sites": [["Sr", "4i", 0.3155, 0, 0.352], ["Ni", "2a", 0, 0, 0], ["Ni", "4i", 0.1659, 0, 0.92], ["Ni", "4i", 0.4632, 0, 0.7919], ["Si", "4i", 0.0305, 0, 0.3154], ["Si", "4i", 0.3627, 0, 0.9523]], "relaxed_in": "r²SCAN", "starting_structure": "a guess, made by putting other elements into a structure that a learned potential had relaxed, and scaling its cell"}, "values": {"plasma_frequency_eV": 3.18, "rms_fermi_velocity_1e5_m_per_s": 3.69, "resistivity_times_mean_free_path_1e-16_ohm_m2": 19.7, "lowest_plasma_frequency_eV": 1.8, "highest_plasma_frequency_eV": 4.35, "resistivity_times_mean_free_path_along_best_axis_1e-16_ohm_m2": 11.0, "resistivity_times_mean_free_path_along_worst_axis_1e-16_ohm_m2": 53.1}, "ground_state": {"method": "r²SCAN", "program": "dft", "energy_above_hull_meV_per_atom": 13, "magnetic_order": "none"}, "notes_on_the_results": {"notes": ["The plasma frequency is 4.35 eV along b, 2.87 at 17° from a and 1.80 at 17° from the normal to the ab plane, with a root mean square of 3.18. On their own k-mesh, these sums have 0.48 states per eV and atom at the Fermi level.", "The resistivity times λ is 11.0 × 10⁻¹⁶ Ω m² along b, 23.5 at 11° from a and 53.1 at 11° from the normal to the ab plane, with a harmonic mean of 19.7."]}, "run_times": {"this_property": ["r²SCAN single point with band energies, 15 runs (11 atoms, 240 k-points): from 12 s (bands at 111 k-points) to 32 s (bands at 1,144 k-points) on 16 vCPUs (AMD EPYC), summing to 5.7 min.", "BoltzTraP2, band interpolation and Boltzmann transport, 4 runs (11 atoms, 6 bands): from 3 s (111 irreducible k-points) to 26 s (2,378 irreducible k-points) on 4 vCPUs (AMD EPYC), summing to 37 s.", "BoltzTraP2, band interpolation and Boltzmann transport (11 atoms, 6 bands, 6,860 irreducible k-points): 1.9 min on 32 vCPUs (AMD EPYC).", "Together these used 2.6 vCPU-hours."]}}